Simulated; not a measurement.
{"film": "amorphous In–Ti oxide (In:Ti = 5:1)", "defect": "one H in an oxygen vacancy", "series": "Single H atoms in oxygen vacancies in amorphous In–Ti oxide (In:Ti = 5:1), from site to site", "method": "Plane-wave PAW DFT in our DFT code, at the one k-point (¼, ¼, ¼) and at the film's own fixed lattice. r²SCAN found the structures, with the middle of a smooth cutoff at 330 eV in the searches and then at 540 eV. HSE06, DD-PBE0 and HISS are single points at those structures, at 510 eV. DD-PBE0 has 1/ε∞ = 0.24 of exact exchange, by the film's calculated ε∞, and HISS is a double range-separated hybrid. An even number of electrons was relaxed without spin, and then tested for a lower magnetic state in r²SCAN, but in the hybrids' single points only at saddles with a narrow gap, and where Ti has about a fifth or more of r²SCAN's highest filled level. \"HSE06, relaxed\" is no single point, but has each structure converged again in HSE06. At each charge DFT relaxed starting structures about the site, and for a full shell that stayed there a learned potential proposed more. The lowest form at the site was taken, which needn't be the lowest in the cell. Where hops were searched, it then settled, step by step, into any lower minimum that it reaches with its electrons kept, either over less than 0.2 eV or, if that minimum is no hop away, by a way no higher than its lowest hop. Values are for the settled form unless they say otherwise. No search was made for single electrons on one or two Ti ions, which r²SCAN may not hold. Only forms with the H on metal were searched, and a hydroxyl beside trapped electrons may lie lower, as one did by 1.1 eV in r²SCAN in a cell of amorphous SnO₂. Further electrons count as the defect's if a metal within 4.2 Å of the H has a good share of them, so their trap may be a new bond beside it. Some starts at −1 moved metals, an O or the H by 1 to 3 Å to make room for one, and how fast such a form arises is unknown. The learned potential followed up only the first round of those starts, and only where that gave a new or lower form. A hop moves an O or H by over 1.5 Å to another site, or changes what an H is bonded to. It keeps any trapped electrons at every minimum and saddle on its way, and in r²SCAN has a barrier back of at least 0.15 eV. Its barrier is r²SCAN's highest saddle over the start, with no zero-point energy or correction for images. Where it has several, those within 0.1 eV of that one were tested too, and some lower ones, as where its prefactor is large. Its rate adds the waiting time over any of them that lengthens the wait by a quarter or more in some method. An untested one may still be the slowest. A rate is along that one way, and counts no time in any minimum but the start. A hop's end may fall further. A single hop may be undone, so these aren't the activation energies of diffusion. Climbing-image nudged elastic bands (NEBs) ran towards the likeliest neighbouring minima. A saddle was sought at each hump, and any that converged was relaxed down both sides, until saddles, or NEBs with no hump, joined the two ends, or a few rounds had run. The lowest hops found are given, with each sort of end in turn. Rates are from harmonic transition-state theory with quantum modes and no thermal expansion, times Skodje and Truhlar's tunnelling factor for a parabolic barrier. A prefactor is one saddle's rate divided by exp(−barrier/kT), so it includes the zero-point energy, which the barrier leaves out. Every method's rate has r²SCAN's prefactor, in which any other mode within 15 cm⁻¹ of zero counts as 15. The modes are the whole cell's, at the lower cutoff. Structures and charges are r²SCAN's. A metal counts as bonded to O and to H within 2.65 and 2.45 Å for In and 2.55 and 2.3 Å for Ti. A bond to O is broken or made if it passes that by 0.15 Å on both sides. Coordinates are in Å from the O, the vacant site, the H or the middle of two H.", "film's_making": "The film is modelled by 6 cubic and periodic cells of 155 atoms, with no surface and no hydrogen of their own. They're fully oxidised (In at +3, Ti at +4), so no cation dopes them, and they have no carriers. A learned potential cooled each from a melt, at 30 K/ps from 1,900 to 700 K, at no pressure. Its cations began mixed at random, and cells so small can't show whether they would separate. 1 more of this film's cells was dropped for beginning to crystallise. r²SCAN relaxed the cells to zero pressure, though a cube keeps a shear stress, mostly of 1 to 2 GPa, and aged them: it put a vacancy (neutral, and +2) or a proton at each O, or a hydride beside each metal atom, relaxed, undid that and relaxed again, and kept forms that were over 0.04 eV lower with no O–O or metal–metal bond. A wider search can still find lower ones. A sputtered or ALD film isn't made so, and its structure may differ.", "known_errors": "A random sample of defects was repeated, across some tens of amorphous oxides of In or Sn with various other cations. At the same structures, 55 r²SCAN barriers differed in VASP by 0.04 eV (root mean square; 5% of their mean). Against the RPA at the same structures, 227 barriers differed by 14% of their mean in r²SCAN, 8% in HSE06, 7% in DD-PBE0 and 18% in HISS (root mean squares). On average r²SCAN's were 7% lower, and HISS's 7% higher. The following tests are of the same methods in amorphous In–Ga–Zn oxides, and not in this film. At 34 sites r²SCAN's search was repeated with twice the effort and another seed. Of their 50 lowest barriers, 37 stayed within 0.05 eV. The rest moved by a median of 24%, and three several-fold, mostly as the defect began in another form. At the full cutoff and with opposite finite differences, 12 hops' r²SCAN prefactors moved by 0.08 of a decade (root mean square; 20%), but the harmonic approximation itself wasn't tested. Converged again in cells eight times as large, in r²SCAN at the lower cutoff, 61 barriers moved by 0.10 eV (root mean square; 12% of their mean), and most where the defect rearranges the film widely. Nine more had saddles whose filled level lay over r²SCAN's conduction edge or within 0.3 eV of it, and at least four of those ionised. Even with their electrons kept at the defect, the nine fell by 25% on average (17% in HSE06 at those structures), and two by over 75%.", "lab_check": "Nothing that this method gives for defects in this film has been checked against measurements. Against six measured amorphous oxides with Sn or Mg, HSE06's gaps were on average 31% too narrow, and HISS's and DD-PBE0's 12 and 15% off (root mean squares). What follows is of the same method in oxides of In, Ga and Zn alone. We found no measured barrier or rate that is known to be this defect's, so these values are unchecked. Models of films' anneals and transistors' drift that were built on like calculations have missed their tests against measurements.", "cell": {"atoms": "In50 Ti10 O95", "side_Å": 12.68, "film's_density_g/cm³": 6.37}, "site": "cell 6, site 74 (In4), an O that was chosen at random, apart from its cell's others", "charges": [{"charge": "+1", "start": {"vacant_O_site_in_the_perfect_film,_which_isn't_the_chosen_one": {"its_metals_(and_how_many_O_each_has)": "In at 2.12 Å (5 O), In at 2.13 Å (6 O), In at 2.20 Å (6 O)", "Bader_charge_e": -1.29, "electron's_potential_energy_over_the_mean_at_O_eV": 0.69}, "hydrogen_is": "H on metal", "hydrogen": [{"nearest_O_Å": 2.431, "its_metals": "In at 1.81 Å (5 O), In at 2.26 Å (5 O)", "Bader_charge_e": -0.44}]}, "search": "72 relaxations at neighbouring places, 29 NEBs and 40 saddles", "ionising": "It can give electrons to the conduction band, as it becomes a hydroxyl. In r²SCAN the lowest such way found has its top 0.99 eV over the start. That is only an upper bound, and has no rate, since the band lies well over its true edge at this k-point.", "hops": [{"hop": "H moves among the metals", "saddles_on_the_way": 3, "H_moves_Å": [3.83], "film's_change": {"furthest_move": "O by 1.33 Å", "move_over_0.5_Å": "3 O", "bonds_broken": "2 In–O", "bonds_made": "3 In–O"}, "saddle": {"its_unstable_mode_moves_most": "H", "hydrogen": [{"nearest_O_Å": 2.341, "its_metals": "In at 1.74 Å (5 O), In at 2.22 Å (5 O)", "Bader_charge_e": -0.36}], "atoms_within_3.5_Å_of_the_moving_H_xyz": "H 0.00 0.00 0.00; In 0.26 0.91 1.46; In 1.54 0.16 -1.59; O 0.88 -1.79 -1.23; O 0.31 -1.38 1.96; O -0.41 0.62 -2.37; O 1.38 2.01 -0.56; In -1.81 -0.82 -1.78; O -1.95 -1.99 -0.07; O -1.36 2.31 0.76; In -2.04 -1.39 1.83; In 1.24 -2.77 0.59; O -1.58 0.43 2.68; In -0.35 3.24 -0.87", "imaginary_wavenumber_cm⁻¹": 101}, "end": {"hydrogen_is": "H on metal", "hydrogen": [{"nearest_O_Å": 2.445, "its_metals": "In at 1.91 Å (5 O), In at 2.19 Å (6 O), In at 2.38 Å (4 O)", "Bader_charge_e": -0.48}]}, "end_over_the_start_eV": {"r²SCAN": 0.34, "HSE06": 0.32, "DD-PBE0": 0.32, "HISS": 0.27, "HSE06, relaxed": 0.38}, "barrier_eV": {"r²SCAN": 0.81, "HSE06": 0.75, "DD-PBE0": 0.76, "HISS": 0.73, "HSE06, relaxed": 0.83}, "barrier's_range_across_methods": {"eV": 0.1, "percent_of_their_mean": 13}, "zero-point_change_eV": 0.0, "rates": {"100 °C": {"prefactor_THz": 1.7, "log10_of_the_rate_per_second": {"r²SCAN": 1.3, "HSE06": 2.0, "DD-PBE0": 1.9, "HISS": 2.4, "HSE06, relaxed": 1.0}, "range_in_decades": 1.4, "H's_rate_over_D's": 0.9}, "250 °C": {"prefactor_THz": 1.8, "log10_of_the_rate_per_second": {"r²SCAN": 4.5, "HSE06": 5.0, "DD-PBE0": 4.9, "HISS": 5.3, "HSE06, relaxed": 4.3}, "range_in_decades": 1.0, "H's_rate_over_D's": 1.0}, "400 °C": {"prefactor_THz": 1.9, "log10_of_the_rate_per_second": {"r²SCAN": 6.2, "HSE06": 6.6, "DD-PBE0": 6.6, "HISS": 6.8, "HSE06, relaxed": 6.1}, "range_in_decades": 0.8, "H's_rate_over_D's": 1.0}}}, {"hop": "H moves among the metals", "saddles_on_the_way": 3, "H_moves_Å": [3.8], "film's_change": {"furthest_move": "O by 1.53 Å", "move_over_0.5_Å": "6 O", "bonds_broken": "4 In–O", "bonds_made": "4 In–O"}, "saddle": {"its_unstable_mode_moves_most": "H", "hydrogen": [{"nearest_O_Å": 2.243, "its_metals": "In at 1.75 Å (4 O), In at 2.42 Å (6 O), In at 2.44 Å (5 O)", "Bader_charge_e": -0.41}], "atoms_within_3.5_Å_of_the_moving_H_xyz": "H 0.00 0.00 0.00; In -1.50 -0.86 0.27; O 1.11 1.52 -1.22; O 2.29 -0.37 0.52; In 1.78 -0.53 -1.56; In 1.57 1.60 0.96; O -0.37 -1.47 2.08; O -2.09 0.23 -1.58; O -2.19 0.76 1.57; O 0.03 -1.39 -2.49; In -1.01 1.97 -1.84; In 1.91 -1.80 2.05; O 0.85 1.23 3.01; In -1.00 0.29 3.29", "imaginary_wavenumber_cm⁻¹": 222}, "end": {"hydrogen_is": "H on metal", "hydrogen": [{"nearest_O_Å": 2.527, "its_metals": "In at 1.81 Å (4 O), In at 1.94 Å (5 O)", "Bader_charge_e": -0.45}]}, "end_over_the_start_eV": {"r²SCAN": 0.39, "HSE06": 0.48, "DD-PBE0": 0.47, "HISS": 0.5, "HSE06, relaxed": 0.51}, "barrier_eV": {"r²SCAN": 0.94, "HSE06": 0.93, "DD-PBE0": 0.93, "HISS": 0.92, "HSE06, relaxed": 0.99}, "barrier's_range_across_methods": {"eV": 0.07, "percent_of_their_mean": 7}, "zero-point_change_eV": -0.01, "rates": {"100 °C": {"prefactor_THz": 3.3, "log10_of_the_rate_per_second": {"r²SCAN": -0.2, "HSE06": 0.0, "DD-PBE0": -0.1, "HISS": 0.1, "HSE06, relaxed": -0.8}, "range_in_decades": 0.9, "H's_rate_over_D's": 1.1}, "250 °C": {"prefactor_THz": 3.5, "log10_of_the_rate_per_second": {"r²SCAN": 3.5, "HSE06": 3.6, "DD-PBE0": 3.6, "HISS": 3.7, "HSE06, relaxed": 3.0}, "range_in_decades": 0.7, "H's_rate_over_D's": 1.1}, "400 °C": {"prefactor_THz": 3.6, "log10_of_the_rate_per_second": {"r²SCAN": 5.5, "HSE06": 5.6, "DD-PBE0": 5.6, "HISS": 5.7, "HSE06, relaxed": 5.2}, "range_in_decades": 0.5, "H's_rate_over_D's": 1.1}}}, {"hop": "from H on metal to a hydroxyl", "saddles_on_the_way": 3, "H_moves_Å": [2.0], "film's_change": {"furthest_move": "O by 1.06 Å", "move_over_0.5_Å": "12 O and 4 In", "bonds_broken": "9 In–O", "bonds_made": "8 In–O and 1 Ti–O"}, "saddle": {"its_unstable_mode_moves_most": "H", "hydrogen": [{"nearest_O_Å": 1.498, "its_metals": "In at 1.89 Å (4 O), In at 1.95 Å (4 O)", "Bader_charge_e": -0.14}], "atoms_within_3.5_Å_of_the_moving_H_xyz": "H 0.00 0.00 0.00; O 0.73 1.28 -0.23; In 1.17 -1.48 -0.09; In -1.94 0.15 0.08; O -1.38 1.01 -1.86; O 0.66 -1.69 2.17; O 0.82 -1.34 -2.37; O -1.90 1.34 1.80; Ti 0.14 2.52 -1.53; O 3.04 -0.56 -0.41; In 2.81 1.52 -0.63; In -1.20 -0.77 -3.00; O -2.75 -1.77 0.69", "imaginary_wavenumber_cm⁻¹": 1210}, "end": {"hydrogen_is": "a hydroxyl", "hydrogen": [{"nearest_O_Å": 0.967, "next_O_Å": 2.7, "between_those_O_Å": 3.09, "nearest_O's_metals": "Ti at 2.16 Å (6 O), In at 2.20 Å (6 O)", "Bader_charge_e": 0.49}], "trapped_electrons": {"of_the_highest_filled_level": "In with 4 O has 16% (and gains 0.60 e), In with 4 O has 14% (and gains 0.49 e)", "closest_of_those_metals": "In–In at 3.13 Å, against 3.62 in the perfect film"}}, "end_over_the_start_eV": {"r²SCAN": 0.03, "HSE06": -0.13, "DD-PBE0": -0.11, "HISS": -0.05, "HSE06, relaxed": -0.07}, "barrier_eV": {"r²SCAN": 1.23, "HSE06": 1.14, "DD-PBE0": 1.17, "HISS": 1.2, "HSE06, relaxed": 1.2}, "barrier's_range_across_methods": {"eV": 0.09, "percent_of_their_mean": 8}, "zero-point_change_eV": -0.02, "rates": {"100 °C": {"prefactor_THz": 86.0, "log10_of_the_rate_per_second": {"r²SCAN": -2.7, "HSE06": -1.5, "DD-PBE0": -1.8, "HISS": -2.2, "HSE06, relaxed": -2.3}, "range_in_decades": 1.2, "H's_rate_over_D's": 2.9}, "250 °C": {"prefactor_THz": 43.0, "log10_of_the_rate_per_second": {"r²SCAN": 1.7, "HSE06": 2.6, "DD-PBE0": 2.4, "HISS": 2.1, "HSE06, relaxed": 2.1}, "range_in_decades": 0.9, "H's_rate_over_D's": 1.9}, "400 °C": {"prefactor_THz": 34.0, "log10_of_the_rate_per_second": {"r²SCAN": 4.3, "HSE06": 5.0, "DD-PBE0": 4.8, "HISS": 4.6, "HSE06, relaxed": 4.5}, "range_in_decades": 0.7, "H's_rate_over_D's": 1.6}}}]}], "note_on_the_runs": "A run of rough relaxations has up to four, with the time of all and the steps of the longest.", "run_times": ["rough r²SCAN relaxations of a search, in our DFT code, 18 runs (155 atoms): 407 to 1,271 s each on 4 vCPUs (AMD EPYC, Intel Xeon).", "rough r²SCAN bands, with their saddles and descents, in our DFT code, 29 runs (155 atoms): 266 to 5,429 s each on 4 vCPUs (AMD EPYC, Intel Xeon).", "r²SCAN saddle search and single point, in our DFT code, 4 runs (155 atoms): 488 to 710 s each on 8 vCPUs (Intel Xeon).", "single points in HSE06, DD-PBE0, HISS, with the search for lower states, in our DFT code, 6 runs (155 atoms): 41 to 59 s each on one H100.", "HSE06 saddle search and single point, in our DFT code, 3 runs (155 atoms): 28 to 38 s each on one H100.", "r²SCAN relaxation and single point, in our DFT code, 3 runs (155 atoms): 201 to 1,163 s each on 8 vCPUs (AMD EPYC, Intel Xeon).", "HSE06 relaxation and single point, in our DFT code, 3 runs (155 atoms): 23 to 45 s each on one H100.", "the whole cell's rough r²SCAN force constants, by finite differences, in our DFT code, 4 runs (155 atoms): 149 to 217 s each on one H100."]}